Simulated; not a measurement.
{"formula": "CaSc4", "space_group": "I4/mmm", "property": "magnetic ground state among collinear orders", "method": {"name": "r²SCAN", "program": "dft", "known_error": "On metals with no moment on V to Ni or in an f shell in our tests, it told rightly whether a magnet has a net moment or is an antiferromagnet in 4 of 7, gave moments to 7 of 18 that have no magnetic order, and made weak magnets' moments several times too large. Its competing phases and elements may have used any of our builds. Put on one zero, their energies agreed within 0.13 meV per atom in nine of ten, but about one magnetic run in fifty ended in another state."}, "notes": ["The moments are spins alone, and a site's is that within a sphere whose radius is about 0.4 of its atom's shortest bond.", "A label such as Sc2 counts that element's sites, in the structure's order.", "r²SCAN can give a metal moments that are too large, or that the real one lacks, and can choose the wrong order."], "caution": "Some of these results are doubtful; see the notes after them.", "structure": {"cell": {"a": 3.46, "c": 23.353}, "sites": [["Sc", "4e", 0, 0, 0.2058], ["Sc", "4e", 0, 0, 0.3813], ["Ca", "2a", 0, 0, 0]], "relaxed_in": "r²SCAN", "starting_structure": "a guess, made by putting other elements into a known structure and scaling its cell"}, "values": {"magnetic_order": "antiferromagnetic", "kind_of_order_is_decided_in_this_method": true, "net_moment_μB_per_formula_unit": 0.0, "site_moments_μB": {"Sc2": [0.62, -0.62]}, "list_of_orders": [{"order": "the ground state's order (spins opposed in all of the Sc2–Sc2 pairs at 5.54 Å)", "energy_meV_per_magnetic_atom": -43}, {"order": "spins opposed in all of the Sc1–Sc2 pairs at 4.10 Å and all of the Sc2–Sc2 pairs at 5.54 Å (0.6 μB on only 3/4 of the Sc)", "energy_meV_per_magnetic_atom": -31}, {"order": "parallel spins", "energy_meV_per_magnetic_atom": 0}]}, "ground_state": {"method": "r²SCAN", "program": "dft", "energy_above_hull_meV_per_atom": 113}, "notes_on_the_results": {"notes": ["By their coarse meshes of k-points, the list's energies can be several meV off.", "The crystal's relaxation moved far from the starting structure.", "Spins are parallel out to 4.89 Å, and opposed in all of the Sc2–Sc2 pairs at 5.54 Å and in all at 6.54 Å. The spins form (001) layers 5.5 to 6.1 Å apart, two up and two down.", "This is the lowest state found from 26 collinear starts. The list's distances and energies, per magnetic atom, are from rougher runs with fewer k-points, on one structure close to the final one. With the two compared states relaxed and with the full k-points, this state lies 41 meV per magnetic atom below parallel spins. The atoms that count as magnetic here are half of the Sc."]}}